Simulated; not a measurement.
{"property": "nucleation of a metal on a surface: a small cluster, flat against heaped", "metal": "Bi", "atoms": 3, "substrate": "Mo(110), with half a layer of O in threefold hollows (2×1)", "series": ["Bi clusters on Mo(110), with half a layer of O in threefold hollows (2×1), by the number of atoms", "Clusters of 3 atoms on Mo(110), with half a layer of O in threefold hollows (2×1), by the metal", "Clusters of 3 Bi atoms, by the substrate"], "slab": "The slab was cut from the bulk crystal, with 4 atomic layers. The lowest 2 are held at the bulk's places. Its cell has 72 atoms. The pattern of O is borrowed from W(110).", "method": "Plane-wave PAW DFT, with a dipole correction, a 3×3 k-mesh and 0.15 eV of Gaussian smearing, from which the energies are extrapolated to none. r²SCAN+rVV10 (cutoff 570 eV) chose the structures. RPBE (510 eV) and PBEsol (510 eV) relaxed those again wherever they give a value, with no wider search. All are on r²SCAN+rVV10's lattice. In the DFT code each final energy had a search for lower electronic states with collinear spins, which doesn't try every magnetic order. There is no spin–orbit, zero-point or thermal term, and no vibrations were calculated. The free atom is in each method's lowest state, which needn't be the real atom's.", "search": "The learned potentials PET-MAD-S v1.6.0 and PET-OMat-S v1.0.0 (with D3) and a third one relaxed 370 random, grown and altered starts, and any that split or came within 4.3 Å of its periodic image was dropped. r²SCAN+rVV10 at 450 eV on a 2×2 k-mesh shifted off Γ began to relax 13 of their low structures, and went on with 5, of which 2 had the full settings. A potential also chose some of the relaxations' steps, but every structure here ends on DFT's own forces (at most 0.06 eV/Å, or 0.08 in the other relaxed methods).", "definitions": "A cluster is heaped if an atom sits on top of others, or stands over 1.2 Å above one and clearly further from the slab, so an upright one counts. Any other is called flat, and can be tilted, puckered or even three-dimensional. Either may be a saddle. One under which a bond of the slab has parted counts apart, as reacted. Reactions, alloying and defects weren't searched for. But for their difference, the energies are of the lower of flat and heaped, and a positive binding is a gain.", "known_errors": "This method missed our own marks against measurements. In r²SCAN+rVV10, dimers' binding on metals had a median error of 47% (0.09 eV; always guessing the measured median gives 34%), too strong in 6 of 14, with the right sign in 10 of 11 changes over 0.1 eV. Lone atoms' binding, nearly all on metals, had a median error of 26% (0.53 eV; always guessing the measured median gives 15%), too strong in 21 of 26, with the right sign in 48 of 62 changes over 0.1 eV. Whether the flat cluster of six is the lower gave the observed wetting in 50 of 59 pairs, and wrongly said 'wets' in 9 and 'does not wet' in 0, while guessing that metals alone are wetted gets 50. No nitride, silica or passivated face was among these. A search of twice the effort from another seed, on 25 random pairs of this sort, ended over 0.1 eV lower for 8 of 129 structures and as much higher for 1 (by at most 1.2 eV, or 11% of that one's binding against free atoms). It found 6 forms that the first hadn't, and missed 3. With a denser mesh (and a metal one layer thicker) or a wider sheet, the binding per atom of 12 clusters of four against free atoms moved by at most 0.09 eV (2%). Heaped less flat moved by at most 0.11 eV (10% of its mean size), but for one case whose new search missed the lowest heap, by 2.0 eV.", "energies_eV": {"heaped less flat, for the whole cluster (positive if flat is lower)": {"r²SCAN+rVV10": 2.02, "RPBE": 1.29}, "binding per atom, against lone adatoms": {"r²SCAN+rVV10": -0.05, "RPBE": -0.05, "PBEsol": -0.02}, "binding of the last atom, against a lone adatom": {"r²SCAN+rVV10": -0.09, "RPBE": -0.1, "PBEsol": -0.04}, "binding per atom, against free atoms": {"r²SCAN+rVV10": 2.87, "RPBE": 2.19, "PBEsol": 3.24}}, "agreement_on_the_sign": {"heaped less flat, for the whole cluster (positive if flat is lower)": "all 2 methods agree", "binding per atom, against lone adatoms": "too close to tell, as a value is within 0.04 eV of zero"}, "changes_of_form": ["In PBEsol the heaped cluster became flat."], "structures_in_r²SCAN+rVV10": {"surface_cell_ang": [[10.89, 0.0], [-3.63, 10.27]], "flat": {"shape": "a line", "raised_atoms": 0, "distances_between_neighbours_ang": [3.01, 3.27], "each_atom's_nearest_in_the_slab_ang": ["Mo 2.81, Mo 2.89, O 2.97, Mo 2.98", "Mo 2.89, Mo 2.89, O 3.11, Mo 3.12, O 3.31", "Mo 2.79, Mo 2.93, O 3.07, Mo 3.20"], "heights_over_the_clean_slab's_highest_atom_but_H_ang": [1.21, 1.4, 1.39], "largest_move_of_a_slab_atom_but_H_ang": 0.2, "bader_charge_e": 0.16, "atoms'_Hirshfeld_moments_muB": [0.0, 0.0, 0.0], "moment_of_the_cell_muB": 0.0, "work_function_eV": 4.69, "binding_within_the_cluster_lifted_off_and_frozen_eV": 2.4, "binding_of_that_frozen_cluster_to_the_slab_eV": 6.2, "distance_to_its_periodic_image_ang": 4.6, "atoms_from_its_middle_ang": ["Bi -1.08 2.99 -0.12", "Bi -0.05 -0.11 0.07", "Bi 1.13 -2.88 0.05"], "nearest_slab_atoms_ang": ["Mo 2.31 -3.37 -2.43", "Mo -0.43 4.37 -2.48", "Mo 1.36 -0.80 -2.36", "Mo -2.23 1.67 -2.43", "Mo -1.31 -0.89 -2.41", "Mo -0.37 -3.47 -2.39", "O -3.77 2.59 -1.34", "Mo 0.45 1.77 -2.37", "O 3.85 -2.52 -1.34", "O -2.82 0.02 -1.31", "Mo -3.06 4.25 -2.40", "O 2.95 0.05 -1.31", "O 1.07 5.20 -1.31", "O -1.89 -2.58 -1.31", "O 2.01 2.62 -1.30", "O -0.91 -5.16 -1.30"]}, "heaped": {"shape": "planar", "raised_atoms": 1, "distances_between_neighbours_ang": [2.84, 2.98, 3.04], "each_atom's_nearest_in_the_slab_ang": ["O 2.89, Mo 3.10, Mo 3.11, Mo 3.30", "O 3.29", "O 2.40"], "heights_over_the_clean_slab's_highest_atom_but_H_ang": [1.53, 3.19, 2.22], "largest_move_of_a_slab_atom_but_H_ang": 0.18, "bader_charge_e": 0.5, "atoms'_Hirshfeld_moments_muB": [0.0, 0.0, 0.0], "moment_of_the_cell_muB": 0.0, "work_function_eV": 4.44, "binding_within_the_cluster_lifted_off_and_frozen_eV": 4.35, "binding_of_that_frozen_cluster_to_the_slab_eV": 2.23, "distance_to_its_periodic_image_ang": 8.3, "atoms_from_its_middle_ang": ["Bi -1.59 -0.01 -0.78", "Bi 0.51 1.31 0.88", "Bi 1.08 -1.29 -0.10"], "nearest_slab_atoms_ang": ["O 1.67 -0.38 -2.23", "O -4.02 -0.36 -2.31", "O 2.45 -2.93 -2.29", "Mo -2.55 -1.32 -3.42", "Mo -0.82 1.38 -3.45", "O 0.68 2.25 -2.27", "Mo 0.06 -1.21 -3.38"]}}, "lone_adatom": {"binding_against_the_free_atom_eV": {"r²SCAN+rVV10": 2.92, "RPBE": 2.24, "PBEsol": 3.27}, "in_r²SCAN+rVV10": {"each_atom's_nearest_in_the_slab_ang": ["Mo 2.80, Mo 2.86, Mo 2.92, O 2.97"], "heights_over_the_clean_slab's_highest_atom_but_H_ang": [1.17], "largest_move_of_a_slab_atom_but_H_ang": 0.16, "bader_charge_e": 0.09, "atoms'_Hirshfeld_moments_muB": [0.0], "moment_of_the_cell_muB": 0.0, "work_function_eV": 4.92}}, "free_atom's_unpaired_electrons": {"r²SCAN+rVV10": 3.0, "RPBE": 3.0, "PBEsol": 3.0}, "clean_slab_in_r²SCAN+rVV10": {"work_function_eV": 5.16}, "other_runs": "Those of the lone adatom, the clean slab and the other references are in this pair's record of two atoms, and each smaller cluster's in its own.", "run_times": ["relaxations with a learned potential, and not DFT, 3 runs (75 atoms): 1 to 17 s each on one shared H100.", "search for a cluster's structures on the learned potential PET-MAD-S v1.6.0 (75 atoms): 260 s on 8 vCPUs (Intel Xeon).", "search for a cluster's structures on the learned potential PET-OMat-S v1.0.0 (75 atoms): 482 s on 8 vCPUs (Intel Xeon).", "r²SCAN+rVV10 points of a first look at a cluster, in the DFT code, 6 runs (75 atoms): 10 to 12 s each on one H100.", "r²SCAN+rVV10 points of a first look at a cluster (first steps chosen on PET-MAD-S v1.6.0, corrected to them), in the DFT code, 3 runs (75 atoms): 18 s each on one H100.", "r²SCAN+rVV10 points of a first look at a cluster (first steps chosen on PET-OMat-S v1.0.0, corrected to them), in the DFT code, 4 runs (75 atoms): 16 to 17 s each on one H100.", "r²SCAN+rVV10 points that relax a cluster (first steps chosen on PET-MAD-S v1.6.0, corrected to them), in the DFT code, 3 runs (75 atoms): 15 to 39 s each on one H100.", "r²SCAN+rVV10 points that relax a cluster (first steps chosen on PET-OMat-S v1.0.0, corrected to them), in the DFT code (75 atoms): 25 s on one H100.", "r²SCAN+rVV10 points that relax a cluster, with the search for lower states (first steps chosen on PET-MAD-S v1.6.0, corrected to them), in the DFT code (75 atoms): 55 s on one H100.", "r²SCAN+rVV10 points that relax a cluster, with the search for lower states, in the DFT code (75 atoms): 63 s on one H100.", "RPBE points that relax a cluster, with the search for lower states (first steps chosen on PET-MAD-S v1.6.0, corrected to them), in the DFT code (75 atoms): 34 s on one H100.", "PBEsol points that relax a cluster, with the search for lower states (first steps chosen on PET-MAD-S v1.6.0, corrected to them), in the DFT code (75 atoms): 34 s on one H100.", "r²SCAN+rVV10 single points of a cluster lifted off its slab, with the search for lower states, in the DFT code, 2 runs (3 atoms): 14 s each on one H100.", "RPBE points that relax a cluster, with the search for lower states, in the DFT code (75 atoms): 52 s on one H100.", "PBEsol points that relax a cluster, with the search for lower states, in the DFT code, 2 runs (75 atoms): 58 to 67 s each on one H100."]}